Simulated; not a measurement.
{"title": "Ordered monolayers of R–PO(OH)₂ (R = 1H,1H,2H,2H-perfluorohexyl) on bare Ta(110)", "method": "Plane-wave PAW DFT in VASP 6.6.1, at 0 K with no vibrations. rev-vdW-DF2 relaxed the structures, and r²SCAN+rVV10, optB88-vdW and BEEF-vdW are single points on those. The three vdW-DFs use VASP's recommended PAW datasets at 500 eV, and r²SCAN+rVV10 harder ones at 600 eV. The single points have real-space projectors, a dipole correction and on a metal a finer mesh of k-points than the relaxations. Smearing is Gaussian, of 0.15 eV on a metal and otherwise 0.03, and energies are extrapolated to none. At each density, rigid molecules with extended chains were packed from random starts, the learned potential PET-MAD-S with D3 relaxed and varied the best of those, and DFT relaxed the lowest few. The free molecule is the lowest of up to four conformers, with its chain extended. A second search on the potential began from the lowest arrangements of the heads and their protons that it had found with ethyl tails.", "known_errors": "This kind of calculation missed our marks against measured monolayers, each of which was compared at its measured density, or else at the one with the lowest energy per molecule. For 33 layers the change of work function was off by 0.5 to 0.6 eV (69 to 87%, by the functional), mostly too negative, which is about as poor as guessing one value. Only 8 of those were measured from a clean face, and there rev-vdW-DF2 was off by 0.4 eV (56%). The tilts of 22 were off by 23° (109%), mostly too large. The thicknesses of 13 were off by 18%, and the densities of 18 by 19%, both mostly too small. The energies are unchecked. A second, harder search of 55 random layers found a packing over 0.1 eV lower for 3 of them, by up to 0.3 eV (16%). It moved their changes of work function, which depend strongly on the packing, by about 0.14 eV (12%) on average, and by up to 1.6 eV. Finer k-points moved 16 layers' energies by at most 0.02 eV (0.3% on average). The layer is a perfect crystal with at most three molecules in its cell, on a flat face. So small a cell can space the heads unevenly, which overstates a layer's crowding. A real layer has disordered chains, domains and pinholes, and may rebuild the face, as thiolates do on Cu, Ag and Au by binding adatoms. The search started from the stated form of the head, with acidic protons free to move, so another form may be lower. No barrier to forming the layer, or to its falling apart, was calculated. The energies leave out the entropy that a gas loses on binding, and any solvent, so they don't by themselves say which density forms. ", "face": {"name": "bare Ta(110)", "made": "The slab was cut from the bulk crystal, with 4 atomic layers. The lowest 2 are held at the bulk's places. It keeps the lattice constants of r²SCAN+rVV10, and was relaxed again in each layer's own cell."}, "molecule": {"formula": "C₆H₆F₉O₃P", "smiles": "OP(=O)(O)CCC(F)(F)C(F)(F)C(F)(F)C(F)(F)F", "R": "1H,1H,2H,2H-perfluorohexyl"}, "equation": "R–PO(OH)₂ → RPO₃H* + ½ H₂", "notation": "* marks what is on the face, and a negative energy is downhill from the clean face and the gas. A tilt is from the face's normal, and the thickness runs from the clean face's highest atom to each molecule's highest, both other than H, and is averaged over the cell's molecules. The change of work function is that of the vacuum level over the face, against that under the slab.", "layers": [{"molecules_per_nm²": 3.72, "area_per_molecule_Å²": 26.8, "molecules_in_the_cell": 2, "k_points": "4×8", "energy_of_the_equation_per_molecule_eV": {"rev-vdW-DF2": -3.4, "r²SCAN+rVV10": -3.8, "optB88-vdW": -3.8, "BEEF-vdW": -3.16}, "energy_per_area_in_rev-vdW-DF2_eV_per_nm²": -12.7, "change_of_work_function_eV": {"rev-vdW-DF2": -0.38, "r²SCAN+rVV10": -0.57, "optB88-vdW": -0.35, "BEEF-vdW": -0.29}, "work_function_of_the_clean_slab_eV": {"rev-vdW-DF2": 4.99, "r²SCAN+rVV10": 5.01, "optB88-vdW": 4.99, "BEEF-vdW": 5.01}, "tilt_of_each_tail_degrees": [34, 23], "thickness_Å": 11.2, "gauche_bonds_within_the_cell's_tails": 0, "each_molecule's_bonds_to_the_face_Å": ["O–Ta 2.08, O–Ta 2.11", "O–Ta 2.12, O–Ta 2.24, O–Ta 2.26"], "packings_relaxed_with_the_potential": 240, "DFT's_other_packings_above_it_eV_per_molecule": [0.08, 0.19, 0.28]}, {"molecules_per_nm²": 3.26, "area_per_molecule_Å²": 30.7, "molecules_in_the_cell": 1, "k_points": "8×8", "energy_of_the_equation_per_molecule_eV": {"rev-vdW-DF2": -3.44, "r²SCAN+rVV10": -3.89, "optB88-vdW": -3.8, "BEEF-vdW": -3.09}, "energy_per_area_in_rev-vdW-DF2_eV_per_nm²": -11.2, "change_of_work_function_eV": {"rev-vdW-DF2": -2.22, "r²SCAN+rVV10": -2.43, "optB88-vdW": -2.2, "BEEF-vdW": -2.16}, "work_function_of_the_clean_slab_eV": {"rev-vdW-DF2": 5.0, "r²SCAN+rVV10": 4.99, "optB88-vdW": 4.97, "BEEF-vdW": 4.99}, "tilt_of_each_tail_degrees": [37], "thickness_Å": 10.0, "gauche_bonds_within_the_cell's_tails": 0, "each_molecule's_bonds_to_the_face_Å": ["O–Ta 2.30, O–Ta 2.30, O–Ta 2.33, O–Ta 2.34"], "packings_relaxed_with_the_potential": 236, "DFT's_other_packings_above_it_eV_per_molecule": [0.2, 0.36]}, {"molecules_per_nm²": 2.61, "area_per_molecule_Å²": 38.4, "molecules_in_the_cell": 1, "k_points": "6×8", "energy_of_the_equation_per_molecule_eV": {"rev-vdW-DF2": -3.45, "r²SCAN+rVV10": -3.84, "optB88-vdW": -3.78, "BEEF-vdW": -3.12}, "energy_per_area_in_rev-vdW-DF2_eV_per_nm²": -9.0, "change_of_work_function_eV": {"rev-vdW-DF2": -0.92, "r²SCAN+rVV10": -1.06, "optB88-vdW": -0.9, "BEEF-vdW": -0.86}, "work_function_of_the_clean_slab_eV": {"rev-vdW-DF2": 5.02, "r²SCAN+rVV10": 5.02, "optB88-vdW": 4.99, "BEEF-vdW": 5.01}, "tilt_of_each_tail_degrees": [55], "thickness_Å": 8.5, "gauche_bonds_within_the_cell's_tails": 0, "each_molecule's_bonds_to_the_face_Å": ["O–Ta 2.15, O–Ta 2.23, O–Ta 2.23"], "packings_relaxed_with_the_potential": 236, "DFT's_other_packings_above_it_eV_per_molecule": [0.07, 0.16]}], "between_the_densities": {"molecules_per_nm²_with_the_lowest_energy_per_molecule": {"rev-vdW-DF2": 2.61, "r²SCAN+rVV10": 3.26, "optB88-vdW": 3.72, "BEEF-vdW": 3.72}, "one_density_is_within_0.05_eV_of_the_lowest_in_every_method": true, "energy_of_each_added_molecule_eV": {"from 2.61 to 3.26 per nm²": {"rev-vdW-DF2": -3.4, "r²SCAN+rVV10": -4.0, "optB88-vdW": -3.9, "BEEF-vdW": -3.0}, "from 3.26 to 3.72 per nm²": {"rev-vdW-DF2": -3.1, "r²SCAN+rVV10": -3.2, "optB88-vdW": -3.8, "BEEF-vdW": -3.6}}, "note": "An added molecule's energy is a small difference between two layers, which magnifies their errors several times."}, "structure_of_one_layer": {"molecules_per_nm²": 3.26, "cell_Å": [[5.705, 0.0, 0.0], [-1.902, 5.379, 0.0], [0.0, 0.0, 36.0]], "atoms_Å": ["Ta 0.95 1.34 1.00 held", "Ta 1.90 2.69 3.33 held", "Ta 2.85 4.03 5.59", "Ta -0.08 -0.17 7.94", "Ta 0.00 4.03 1.00 held", "Ta 2.85 0.00 3.33 held", "Ta 3.80 1.35 5.63", "Ta -0.97 2.54 7.98", "Ta 3.80 1.34 1.00 held", "Ta -0.95 2.69 3.33 held", "Ta -0.00 4.03 5.69", "Ta 2.87 0.15 7.98", "Ta 2.85 4.03 1.00 held", "Ta 0.00 0.00 3.33 held", "Ta 0.95 1.34 5.69", "Ta 1.97 2.86 7.93", "O 0.57 2.59 9.73", "P 0.99 1.35 10.56", "O 1.34 0.10 9.73", "O -0.23 1.03 11.53", "C 2.36 1.77 11.65", "C 1.94 2.80 12.70", "C 3.11 3.20 13.57", "F 3.83 2.12 14.01", "F 4.02 3.98 12.83", "C 2.68 4.02 14.83", "F 1.73 4.92 14.44", "F 2.10 3.14 15.71", "C 3.82 4.79 15.57", "F 4.88 3.95 15.77", "F 4.23 5.83 14.78", "C 3.43 5.39 16.96", "F 4.44 6.17 17.39", "F 2.31 6.14 16.86", "F 3.22 4.41 17.86", "H -0.26 0.09 11.81", "H 2.69 0.83 12.12", "H 3.19 2.13 11.01", "H 1.55 3.71 12.22", "H 1.15 2.40 13.35"]}, "run_times": ["rev-vdW-DF2 relaxation of a molecule in VASP, with the learned potential PET-MAD-S choosing the steps, 4 runs (25 atoms): 534 to 1,368 s each on 32 vCPUs (AMD EPYC, Intel Xeon).", "single points of a molecule in VASP, in rev-vdW-DF2, optB88-vdW, BEEF-vdW (25 atoms): 725 s on 32 vCPUs (AMD EPYC).", "single points of a molecule in VASP, in r²SCAN+rVV10 (25 atoms): 370 s on 32 vCPUs (AMD EPYC).", "rev-vdW-DF2 relaxation of a molecule in VASP, with the learned potential PET-MAD-S choosing the steps (2 atoms): 160 s on 8 vCPUs (AMD EPYC).", "single points of a molecule in VASP, in rev-vdW-DF2, optB88-vdW, BEEF-vdW (2 atoms): 206 s on 8 vCPUs (AMD EPYC).", "single points of a molecule in VASP, in r²SCAN+rVV10 (2 atoms): 183 s on 8 vCPUs (AMD EPYC).", "search over packings with the learned potential PET-MAD-S and D3, 6 runs (52 to 76 atoms): 313 to 505 s each on 32 vCPUs (AMD EPYC, Intel Xeon).", "rev-vdW-DF2 relaxation in VASP, with the learned potential PET-MAD-S choosing the steps, 4 runs (76 atoms): 1,918 to 6,883 s each on 32 vCPUs (AMD EPYC, Intel Xeon).", "rev-vdW-DF2 relaxation in VASP, with the learned potential PET-MAD-S choosing the steps, 14 runs (16 to 44 atoms): 721 to 4,354 s each on 16 vCPUs (AMD EPYC, Intel Xeon).", "single points in VASP, in rev-vdW-DF2, optB88-vdW, BEEF-vdW (76 atoms): 2,000 s on 32 vCPUs (AMD EPYC).", "single points in VASP, in r²SCAN+rVV10, 6 runs (16 to 76 atoms): 2,812 to 6,143 s each on 32 vCPUs (AMD EPYC, Intel Xeon).", "single points in VASP, in rev-vdW-DF2, with spin (76 atoms): 1,567 s on 32 vCPUs (AMD EPYC).", "single points in VASP, in rev-vdW-DF2, optB88-vdW, BEEF-vdW, 5 runs (16 to 44 atoms): 1,838 to 3,574 s each on 16 vCPUs (AMD EPYC, Intel Xeon).", "search over packings with the learned potential PET-MAD-S and D3, 12 runs (28 to 44 atoms): 126 to 360 s each on 16 vCPUs (AMD EPYC, Intel Xeon).", "single points in VASP, in rev-vdW-DF2, with spin, 2 runs (40 to 44 atoms): 719 to 762 s each on 16 vCPUs (AMD EPYC, Intel Xeon)."]}